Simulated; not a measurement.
{"formula": "Mn3Ge", "space_group": "Pmmn", "property": "Bader charges", "method": {"name": "r²SCAN, with Bader's analysis of the density", "program": "our DFT code", "known_error": "In our tests on over 100 crystals, our DFT code's and VASP's mean charges of an element differed by 0.01 e in the median, and by about 0.3 e at most, in perchlorates, where our DFT code's match a calculation with all the electrons."}, "notes": ["Sites are numbered by element in the order of the structure's list, and are given only where an element's atoms differ by 0.05 e or more.", "A Bader charge is not an oxidation state: in a salt it's usually smaller, and in an alloy it also counts how the atoms share the space.", "Our own script averages the atoms' charges, and gives any maximum of the density on a bond between two like atoms of a non-metal or metalloid to those atoms.", "Electrons between the atoms, as in an electride, count as an atom's unless the density has a maximum there.", "The remaining notes are on the crystal's structure and ground state.", "r²SCAN can give a metal moments that are too large, or that the real one lacks, and can choose the wrong order.", "r²SCAN's large moments on Mn made several metals' volumes over 5% too large in our tests."], "caution": "The crystal's structure or ground state is in some doubt; see the notes after the results.", "values": {"mean_charges_e": {"Mn": 0.28, "Ge": -0.85}, "charges_of_unlike_sites_e": {"Mn1": 0.36, "Mn2": 0.25}, "mean_basin_volumes_Å3": {"Mn": 12.3, "Ge": 17.6}}, "structure": {"origin_choice": 2, "cell": {"a": 4.453, "b": 5.31, "c": 4.614}, "sites": [["Mn", "2a", 0.25, 0.25, 0.174], ["Mn", "4e", 0.25, 0.5011, 0.6777], ["Ge", "2b", 0.25, 0.75, 0.186]], "relaxed_in": "r²SCAN", "starting_structure": "a guess, made by putting other elements into a known structure and scaling its cell"}, "ground_state": {"method": "r²SCAN", "program": "our DFT code", "energy_above_hull_meV_per_atom": 24, "magnetic_order": "ferrimagnetic"}, "notes_on_the_results": {"notes": ["The remaining notes are on the crystal's structure and ground state.", "Another structure of this formula, one from our own calculations in space group I4/mmm, lies 17 meV per atom below the crystal."]}, "run_times": {"this_property": ["Our DFT code, r²SCAN single point with Bader charges (8 atoms, 784 k-points, spin-polarised): 35 s on 16 vCPUs (AMD EPYC)."]}}